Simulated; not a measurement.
{"series": "Selective deposition: each precursor on a layer of imidazole on bare Ru(0001)", "what_changes": "the precursor", "about": "These values are gathered from the members' own records, and the series may have further members that aren't given here. A pair of members is compared in the methods that have both. The methods disagree on it if two put it in opposite orders, each by more than any stated margin, and it's otherwise too close to tell if one is within that margin. Signs are counted likewise. A percentage is null where the mean size is within the margin. Agreement between methods doesn't show that they're right.", "quantities": [{"quantity": "the whole precursor's adsorption energy on the full layer, in eV", "methods_and_checks": ["Plane-wave PAW DFT on slabs in the DFT code. Learned potentials proposed the structures, r²SCAN+rVV10 converged them, and any other method is a single point on those. Energies have no zero-point terms. Each member has the fastest of its searched reactions, by transition-state theory at 250 °C and 10 Pa, so the sort can change along the series. A product can fall back until its by-product leaves, or until a further step uses it up, which is assumed to take a second. An H atom that splits off an arriving molecule on a metal is assumed not to return. The layer is one packing in a small periodic cell, on an ideal slab, and a missing molecule repeats in every cell. A real layer has a range of gaps, and boundaries and dirt, and can spread aside to make room. A co-reactant can also change it, as by hydrolysing a silane's remaining ligands. So these numbers don't say whether a real film grows. No barrier in a layer has been checked against a measurement. Forty cases on layers were searched again, from another seed and with twice the effort. In r²SCAN+rVV10, 76 bound states moved by 0.06 eV on average (5% of the binding), and three were lower by 0.2 to 0.9 eV. 126 reactions' tops moved by 0.15 eV (13% of their mean distance from the gas's level): 12 were lower by 0.2 to 1.3 eV, and 14 higher by 0.2 to 1.0. So the fastest rate at 250 °C moved over a hundredfold on 17 of 75 faces. Both searches share their potentials and their rules for sites, and can miss the same path. These are calculated steps on ideal slabs, and no forecast of whether or where a film grows, even where the methods agree. A rule that we built on such steps called 22 of 50 published cases of selective deposition rightly (44%), where always saying “no selectivity” gets 25."], "members": [{"member": "Hf(NMe₂)₄ [tetrakis(dimethylamido)hafnium]", "r²SCAN+rVV10": -0.89, "rev-vdW-DF2": -0.81, "optB88-vdW": -1.29}, {"member": "HfCl₄ [hafnium tetrachloride]", "r²SCAN+rVV10": -1.62, "rev-vdW-DF2": -1.41, "optB88-vdW": -1.62}, {"member": "Ru(EtCp)₂ [bis(ethylcyclopentadienyl)ruthenium]", "r²SCAN+rVV10": -0.89, "rev-vdW-DF2": -0.76, "optB88-vdW": -1.03}, {"member": "Ru(tmm)(CO)₃ [tricarbonyl(trimethylenemethane)ruthenium]", "r²SCAN+rVV10": -0.64, "rev-vdW-DF2": -0.58, "optB88-vdW": -0.78}], "agreement": {"margin": 0.1, "all methods": {"on_each_member's_sign": {"agree": 4, "disagree": 0}, "on_each_pair's_order": {"agree": 5, "disagree": 0, "too_close_to_tell": 1}}, "rev-vdW-DF2 against r²SCAN+rVV10": {"on_each_member's_sign": {"agree": 4, "disagree": 0}, "on_each_pair's_order": {"agree": 5, "disagree": 0, "too_close_to_tell": 1}, "mean_difference": 0.12, "mean_absolute_difference_as_percent_of_the_mean_size": 11.9, "mean_absolute_difference_in_changes_between_members_as_percent_of_their_mean_size": 17.0}, "optB88-vdW against r²SCAN+rVV10": {"on_each_member's_sign": {"agree": 4, "disagree": 0}, "on_each_pair's_order": {"agree": 5, "disagree": 0, "too_close_to_tell": 1}, "mean_difference": -0.17, "mean_absolute_difference_as_percent_of_the_mean_size": 16.8, "mean_absolute_difference_in_changes_between_members_as_percent_of_their_mean_size": 40.8}}}, {"quantity": "the energy of the fastest reaction's top on the full layer, from the reactants, in eV", "methods_and_checks": ["Plane-wave PAW DFT on slabs in the DFT code. Learned potentials proposed the structures, r²SCAN+rVV10 converged them, and any other method is a single point on those. Energies have no zero-point terms. Each member has the fastest of its searched reactions, by transition-state theory at 250 °C and 10 Pa, so the sort can change along the series. A product can fall back until its by-product leaves, or until a further step uses it up, which is assumed to take a second. An H atom that splits off an arriving molecule on a metal is assumed not to return. The layer is one packing in a small periodic cell, on an ideal slab, and a missing molecule repeats in every cell. A real layer has a range of gaps, and boundaries and dirt, and can spread aside to make room. A co-reactant can also change it, as by hydrolysing a silane's remaining ligands. So these numbers don't say whether a real film grows. No barrier in a layer has been checked against a measurement. Forty cases on layers were searched again, from another seed and with twice the effort. In r²SCAN+rVV10, 76 bound states moved by 0.06 eV on average (5% of the binding), and three were lower by 0.2 to 0.9 eV. 126 reactions' tops moved by 0.15 eV (13% of their mean distance from the gas's level): 12 were lower by 0.2 to 1.3 eV, and 14 higher by 0.2 to 1.0. So the fastest rate at 250 °C moved over a hundredfold on 17 of 75 faces. Both searches share their potentials and their rules for sites, and can miss the same path. These are calculated steps on ideal slabs, and no forecast of whether or where a film grows, even where the methods agree. A rule that we built on such steps called 22 of 50 published cases of selective deposition rightly (44%), where always saying “no selectivity” gets 25."], "members": [{"member": "Hf(NMe₂)₄ [tetrakis(dimethylamido)hafnium]", "note": "Hf(NMe₂)₄ → C₈H₂₃HfN₄* + H*, by C–H scission. Somewhere on its path inhibitors have moved across the face, with no barrier calculated for that.", "r²SCAN+rVV10": -0.4, "rev-vdW-DF2": -0.26, "optB88-vdW": -0.72}, {"member": "HfCl₄ [hafnium tetrachloride]", "note": "[C₃H₃N₂]* + HfCl₄ → Cl* + [C₃H₃N₂]HfCl₃*, where the inhibitor's group is in square brackets. Its top is a constrained structure, and no saddle.", "r²SCAN+rVV10": -0.2, "rev-vdW-DF2": -0.16, "optB88-vdW": -0.65}, {"member": "Ru(EtCp)₂ [bis(ethylcyclopentadienyl)ruthenium]", "note": "Ru(EtCp)₂ → C₁₄H₁₇Ru* + H*, by C–H scission. Somewhere on its path inhibitors have moved across the face, with no barrier calculated for that.", "r²SCAN+rVV10": 1.52, "rev-vdW-DF2": 1.5, "optB88-vdW": 1.12}, {"member": "Ru(tmm)(CO)₃ [tricarbonyl(trimethylenemethane)ruthenium]", "note": "Ru(tmm)(CO)₃ → C₇H₅O₃Ru* + H*, by C–H scission. Somewhere on its path inhibitors have moved across the face, with no barrier calculated for that.", "r²SCAN+rVV10": 0.61, "rev-vdW-DF2": 0.77, "optB88-vdW": 0.51}], "agreement": {"margin": 0.1, "all methods": {"on_each_member's_sign": {"agree": 4, "disagree": 0}, "on_each_pair's_order": {"agree": 5, "disagree": 0, "too_close_to_tell": 1}}, "rev-vdW-DF2 against r²SCAN+rVV10": {"on_each_member's_sign": {"agree": 4, "disagree": 0}, "on_each_pair's_order": {"agree": 5, "disagree": 0, "too_close_to_tell": 1}, "mean_difference": 0.08, "mean_absolute_difference_as_percent_of_the_mean_size": 13.2, "mean_absolute_difference_in_changes_between_members_as_percent_of_their_mean_size": 9.7}, "optB88-vdW against r²SCAN+rVV10": {"on_each_member's_sign": {"agree": 4, "disagree": 0}, "on_each_pair's_order": {"agree": 5, "disagree": 0, "too_close_to_tell": 1}, "mean_difference": -0.317, "mean_absolute_difference_as_percent_of_the_mean_size": 46.5, "mean_absolute_difference_in_changes_between_members_as_percent_of_their_mean_size": 17.2}}}, {"quantity": "the whole precursor's adsorption energy on the layer with one molecule missing, in eV", "methods_and_checks": ["Plane-wave PAW DFT on slabs in the DFT code. Learned potentials proposed the structures, r²SCAN+rVV10 converged them, and any other method is a single point on those. Energies have no zero-point terms. Each member has the fastest of its searched reactions, by transition-state theory at 250 °C and 10 Pa, so the sort can change along the series. A product can fall back until its by-product leaves, or until a further step uses it up, which is assumed to take a second. An H atom that splits off an arriving molecule on a metal is assumed not to return. The layer is one packing in a small periodic cell, on an ideal slab, and a missing molecule repeats in every cell. A real layer has a range of gaps, and boundaries and dirt, and can spread aside to make room. A co-reactant can also change it, as by hydrolysing a silane's remaining ligands. So these numbers don't say whether a real film grows. No barrier in a layer has been checked against a measurement. Forty cases on layers were searched again, from another seed and with twice the effort. In r²SCAN+rVV10, 76 bound states moved by 0.06 eV on average (5% of the binding), and three were lower by 0.2 to 0.9 eV. 126 reactions' tops moved by 0.15 eV (13% of their mean distance from the gas's level): 12 were lower by 0.2 to 1.3 eV, and 14 higher by 0.2 to 1.0. So the fastest rate at 250 °C moved over a hundredfold on 17 of 75 faces. Both searches share their potentials and their rules for sites, and can miss the same path. These are calculated steps on ideal slabs, and no forecast of whether or where a film grows, even where the methods agree. A rule that we built on such steps called 22 of 50 published cases of selective deposition rightly (44%), where always saying “no selectivity” gets 25."], "members": [{"member": "Hf(NMe₂)₄ [tetrakis(dimethylamido)hafnium]", "r²SCAN+rVV10": -1.63, "rev-vdW-DF2": -1.31, "optB88-vdW": -1.6}, {"member": "HfCl₄ [hafnium tetrachloride]", "r²SCAN+rVV10": -2.71, "rev-vdW-DF2": -2.33, "optB88-vdW": -2.51}, {"member": "Ru(EtCp)₂ [bis(ethylcyclopentadienyl)ruthenium]", "r²SCAN+rVV10": -1.04, "rev-vdW-DF2": -0.85, "optB88-vdW": -1.17}, {"member": "Ru(tmm)(CO)₃ [tricarbonyl(trimethylenemethane)ruthenium]", "r²SCAN+rVV10": -0.82, "rev-vdW-DF2": -0.64, "optB88-vdW": -0.88}], "agreement": {"margin": 0.1, "all methods": {"on_each_member's_sign": {"agree": 4, "disagree": 0}, "on_each_pair's_order": {"agree": 6, "disagree": 0}}, "rev-vdW-DF2 against r²SCAN+rVV10": {"on_each_member's_sign": {"agree": 4, "disagree": 0}, "on_each_pair's_order": {"agree": 6, "disagree": 0}, "mean_difference": 0.267, "mean_absolute_difference_as_percent_of_the_mean_size": 17.3, "mean_absolute_difference_in_changes_between_members_as_percent_of_their_mean_size": 11.7}, "optB88-vdW against r²SCAN+rVV10": {"on_each_member's_sign": {"agree": 4, "disagree": 0}, "on_each_pair's_order": {"agree": 6, "disagree": 0}, "mean_difference": 0.01, "mean_absolute_difference_as_percent_of_the_mean_size": 6.8, "mean_absolute_difference_in_changes_between_members_as_percent_of_their_mean_size": 17.3}}}, {"quantity": "the energy of the fastest reaction's top on the layer with one molecule missing, from the reactants, in eV", "methods_and_checks": ["Plane-wave PAW DFT on slabs in the DFT code. Learned potentials proposed the structures, r²SCAN+rVV10 converged them, and any other method is a single point on those. Energies have no zero-point terms. Each member has the fastest of its searched reactions, by transition-state theory at 250 °C and 10 Pa, so the sort can change along the series. A product can fall back until its by-product leaves, or until a further step uses it up, which is assumed to take a second. An H atom that splits off an arriving molecule on a metal is assumed not to return. The layer is one packing in a small periodic cell, on an ideal slab, and a missing molecule repeats in every cell. A real layer has a range of gaps, and boundaries and dirt, and can spread aside to make room. A co-reactant can also change it, as by hydrolysing a silane's remaining ligands. So these numbers don't say whether a real film grows. No barrier in a layer has been checked against a measurement. Forty cases on layers were searched again, from another seed and with twice the effort. In r²SCAN+rVV10, 76 bound states moved by 0.06 eV on average (5% of the binding), and three were lower by 0.2 to 0.9 eV. 126 reactions' tops moved by 0.15 eV (13% of their mean distance from the gas's level): 12 were lower by 0.2 to 1.3 eV, and 14 higher by 0.2 to 1.0. So the fastest rate at 250 °C moved over a hundredfold on 17 of 75 faces. Both searches share their potentials and their rules for sites, and can miss the same path. These are calculated steps on ideal slabs, and no forecast of whether or where a film grows, even where the methods agree. A rule that we built on such steps called 22 of 50 published cases of selective deposition rightly (44%), where always saying “no selectivity” gets 25."], "members": [{"member": "Hf(NMe₂)₄ [tetrakis(dimethylamido)hafnium]", "note": "Hf(NMe₂)₄ → C₈H₂₃HfN₄* + H*, by C–H scission.", "r²SCAN+rVV10": -1.45, "rev-vdW-DF2": -1.19, "optB88-vdW": -1.52}, {"member": "HfCl₄ [hafnium tetrachloride]", "note": "No further reaction was searched, since in the learned potential the precursor reacts freely with the face itself. The products of scission of its Hf–Cl bond didn't keep their bonds as DFT relaxed them."}, {"member": "Ru(EtCp)₂ [bis(ethylcyclopentadienyl)ruthenium]", "note": "Ru(EtCp)₂ → C₁₄H₁₇Ru* + H*, by C–H scission.", "r²SCAN+rVV10": -0.38, "rev-vdW-DF2": -0.06, "optB88-vdW": -0.22}, {"member": "Ru(tmm)(CO)₃ [tricarbonyl(trimethylenemethane)ruthenium]", "note": "Ru(tmm)(CO)₃ → C₇H₅O₃Ru* + H*, by C–H scission. Its top is a constrained structure, and no saddle.", "r²SCAN+rVV10": 0.32, "rev-vdW-DF2": 0.56, "optB88-vdW": 0.38}], "agreement": {"margin": 0.1, "all methods": {"on_each_member's_sign": {"agree": 2, "disagree": 0, "too_close_to_tell": 1}, "on_each_pair's_order": {"agree": 3, "disagree": 0}}, "rev-vdW-DF2 against r²SCAN+rVV10": {"on_each_member's_sign": {"agree": 2, "disagree": 0, "too_close_to_tell": 1}, "on_each_pair's_order": {"agree": 3, "disagree": 0}, "mean_difference": 0.273, "mean_absolute_difference_as_percent_of_the_mean_size": 38.1, "mean_absolute_difference_in_changes_between_members_as_percent_of_their_mean_size": 4.5}, "optB88-vdW against r²SCAN+rVV10": {"on_each_member's_sign": {"agree": 3, "disagree": 0}, "on_each_pair's_order": {"agree": 3, "disagree": 0}, "mean_difference": 0.05, "mean_absolute_difference_as_percent_of_the_mean_size": 13.5, "mean_absolute_difference_in_changes_between_members_as_percent_of_their_mean_size": 13.0}}}]}